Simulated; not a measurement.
{"material": "P4₂/mnm MoO₂(001) on R3m Sb₂TeSe₂(0001)", "family": "metals on semiconductors and insulators", "design": {"substrate": "Sb2TeSe2", "film": "MoO2 P4_2/mnm", "fit": 1}, "method": "One abrupt interface between two stoichiometric slabs in vacuum, at 0 K, with the film strained to the substrate. Indices are on the axes of each space group's standard setting. Each crystal was relaxed beforehand in r²SCAN+rVV10 in VASP. The learned potential PET-MAD ranked its faces and endings, and with D3 chose the arrangement, and but for magnetic metals and some other magnets set the film's thinning and inner displacements and each slab's far face, which DFT holds as they are. r²SCAN+rVV10 in our DFT code (PAW, 480 eV, dipole correction) relaxed up to 6 Å on each side of the interface, and the same atoms of each slab alone, for up to three pairs of endings. The values are those of the pair with the highest work of separation less the cost of its two cuts, which is the potential's. Band edges are those of the unstrained bulk crystals in HSE06, plus any spin–orbit shift, lined up by the atoms' potentials in each slab's middle, and followed to the interface along any field there. The spin–orbit shifts of Sb₂TeSe₂ are HSE06's own, on that build. They're how far the whole zone's edges move, against the mean potential, when the coupling is turned on.", "check_against_measurements": {"summary": "The barriers were compared with published measurements on 249 pairs, whatever face was measured and with a pair's two barriers related by its measured gap, and were 0.45 eV off for electrons and 0.53 for holes (root mean square), with the largest misses on wide gaps. Their differences between two substrates under one metal beat predicting none, though for electrons only narrowly without the gaps of over 5 eV, but those between two metals on one substrate didn't: they were 0.44 eV off against 0.38, though 70% of those measured at 0.2 eV or more had the right sign. The works were compared with those of 62 pairs, mostly from liquid drops on ceramics or glass and then raised by 28% (the median by which the solid metals' calculated surface energies exceed their liquids' measured surface tensions), and were 0.76 J/m² too high on average, most of all on nitrides, SiC and diamond, and their differences were worse than predicting none (1.04 against 0.54 J/m²). The dipole is unchecked. Where two metals' barriers were calculated to differ by 0.65 eV or more, the measured difference was typically a third of that, so a ranking of metals is the calculation's, and may not hold in real contacts. The 25 electron barriers that were calculated at 0.6 eV or less, with 1.5 eV or more for holes, were 0.5 eV too low on average. About a fifth of the library was added after this comparison: most of its magnets, ordered alloys and semimetals, every crystal of over 24 atoms, and those with Pr, Nd or a noble gas. Eleven electron barriers with those metals, seven of them Cr's, were then 0.77 eV off, or 0.43 without Cr on BN, which was 2.2 eV too low. Three more were stopped unfinished.", "properties": {"electron barrier": {"bar": "missed, with an error in a change of substrate of 0.63 eV, against a bar of 0.40 and 1.31 for predicting no change", "least_change_taken_as_resolved": "0.65 eV"}, "hole barrier": {"bar": "missed, with an error in a change of substrate of 0.80 eV, against a bar of 0.40 and 1.71 for predicting no change", "least_change_taken_as_resolved": "0.8 eV"}}, "failed": {"a barrier's change between two metals on one substrate": "an error of 0.44 eV, against a bar of 0.40 and 0.38 for predicting no change", "work of separation": "an error in a change of 1.04 J/m², against a bar of 0.45 and 0.54 for predicting no change"}}, "warnings": ["MoO₂ is taken to have no magnetic order, and so has no spin here, whether or not r²SCAN would give it a moment.", "Nothing tests how far the two crystals would react in time, or whether this interface could be grown. Other faces, endings or oxygen contents can give very different values."], "caution": "Some of these results are doubtful; see the notes after them.", "substrate": {"formula": "Sb2TeSe2", "space_group": "R3m", "lattice_lengths_A": [4.113, 4.113, 29.757], "face": "(0001)", "cells_in_the_ending": 1, "outer_planes_before_relaxing": "Te, Sb at 1.8 Å", "on_the_relaxed_bare_face": "each element's outermost atom lies at a depth of 0.0 Å for Te, 1.8 Å for Sb and 3.6 Å for Se", "hse06_gap_eV": 0.33, "r2scan_rvv10_gap_without_spin_orbit_coupling_eV": 0.57, "spin_orbit_coupling_included": true, "bare_ionisation_energy_eV": null, "bare_electron_affinity_eV": null}, "film": {"formula": "MoO2", "space_group": "P4_2/mnm", "lattice_lengths_A": [4.912, 4.912, 2.706], "face": "(001)", "cells_in_the_ending": 1, "outer_planes_before_relaxing": "MoO₂, MoO₂ at 1.4 Å, MoO₂ at 2.7 Å", "on_the_relaxed_bare_face": "each element's outermost atom lies at a depth of 0.0 Å for O and 0.1 Å for Mo", "note": "The lattice lengths are the unstrained crystal's, and the bare levels the strained film's.", "bare_work_function_eV": 4.25}, "fit": "3 cells of MoO₂(001) on 5 of Sb₂TeSe₂(0001), with [110] along [10-10], in 73.3 Å² and 156 atoms; the film is strained by +2.6% and −1.3% in the plane and +0.0% along its normal", "values": {"electron_barrier_eV": null, "hole_barrier_eV": null, "work_of_separation_J_per_m2": 0.64, "shortest_distance_across_A": 2.86, "interface_dipole_eV": null}, "standard_errors": {"electron_barrier_eV": null, "hole_barrier_eV": null, "interface_dipole_eV": null}, "definitions": {"electron_barrier_eV": "The substrate's conduction edge less the Fermi level.", "hole_barrier_eV": "The Fermi level less the substrate's valence edge.", "work_of_separation_J_per_m2": "The energy to part the interface into two relaxed slabs, with the film still strained.", "shortest_distance_across_A": "The shortest distance between an atom of the substrate and one of the film.", "interface_dipole_eV": "How far joining raises the film's levels against the substrate's, from where a common vacuum level puts them.", "standard_errors": "Rough allowances for tied endings, a field in a slab, charge in r²SCAN's bands or a semimetal's gap on the k-mesh. They aren't statistical, and leave out the method's own error."}, "search": ["the learned potential PET-MAD, with D3's dispersion, relaxed 32 placings, and has a work of separation of 0.54 J/m² for this one", "Sb₂TeSe₂ ends, before relaxing and in one cell of its face, in Te, Sb at 1.8 Å", "MoO₂ ends, before relaxing and in one cell of its face, in MoO₂, MoO₂ at 1.4 Å, MoO₂ at 2.7 Å"], "other_endings": [], "bonding": "shortest distance across 2.86 Å (Mo–Te, the film's atom first); contacts within 1.17 times their covalent radii and 0.7 Å of both atoms' shortest: Mo–Te 4.1 per nm² at 2.86–2.95 Å", "structure": {"cell_A": [[0.0, 7.125, 0.0], [-10.284, -3.562, 0.0], [0.0, 0.0, 53.76]], "symbols": "Se Sb Se Sb Te Se Sb Se Sb Te Se Sb Se Sb Te Se Sb Se Sb Te Se Sb Se Sb Te Se Sb Se Sb Te Se Sb Se Sb Te Se Sb Se Sb Te Se Sb Se Sb Te Se Sb Se Sb Te Se Sb Se Sb Te Se Sb Se Sb Te Se Sb Se Sb Te Se Sb Se Sb Te Se Sb Se Sb Te Mo O O Mo O O Mo O O Mo O O Mo O O Mo O O Mo O O Mo O O Mo O O Mo O O Mo O O Mo O O Mo O O Mo O O Mo O O Mo O O Mo O O Mo O O Mo O O Mo O O Mo O O Mo O O Mo O O Mo O O Mo O O Mo O O Mo O O", "substrate_atoms": 75, "positions_from_the_learned_potential_A": [[-8.22, 2.37, 6.68], [-6.17, 3.56, 8.17], [-6.16, 1.19, 10.0], [-8.23, 2.37, 11.85], [-8.23, 0.0, 13.62], [-6.17, 1.19, 16.61], [-8.23, 2.37, 18.12], [-8.23, 0.0, 19.92], [-6.17, 1.19, 21.77], [-8.23, 2.37, 23.54], [-8.23, 0.0, 26.53], [-6.17, 1.19, 28.04], [-8.25, 2.36, 29.86], [-4.1, -0.04, 31.56], [-6.12, 1.15, 33.47], [-4.11, 2.37, 6.68], [-2.05, 3.56, 8.17], [-2.05, 1.19, 10.0], [-4.11, 2.37, 11.85], [-4.11, 0.0, 13.62], [-2.06, 1.19, 16.61], [-4.11, 2.37, 18.12], [-4.11, 0.0, 19.92], [-2.06, 1.19, 21.77], [-4.11, 2.37, 23.54], [-4.11, 0.0, 26.53], [-2.06, 1.19, 28.04], [-4.13, 2.4, 29.88], [-10.27, 3.54, 31.8], [-2.1, 1.16, 33.53], [-6.17, -1.19, 6.68], [-4.11, -0.0, 8.17], [-4.11, 4.75, 10.0], [-6.17, -1.19, 11.85], [-6.17, 3.56, 13.62], [-4.11, 4.75, 16.61], [-6.17, -1.19, 18.12], [-6.17, 3.56, 19.92], [-4.11, 4.75, 21.77], [-6.17, -1.19, 23.54], [-6.17, 3.56, 26.53], [-4.11, 4.75, 28.04], [-6.13, -1.19, 29.88], [-1.95, 3.48, 31.73], [-4.13, 4.73, 33.27], [-10.28, -1.19, 6.68], [-8.22, -0.0, 8.17], [-8.22, -2.37, 10.0], [-10.28, -1.19, 11.85], [-10.28, 3.56, 13.62], [-8.23, -2.37, 16.61], [-0.0, 2.37, 18.12], [-10.28, -3.56, 19.92], [-8.23, -2.37, 21.77], [-10.28, -1.19, 23.54], [-10.28, -3.56, 26.53], [-8.23, -2.37, 28.04], [-10.27, -1.19, 29.86], [-6.29, 3.48, 31.7], [-8.28, -2.38, 33.56], [-2.05, 5.94, 6.68], [-10.28, 3.56, 8.17], [-10.28, 1.19, 10.0], [-2.06, 5.94, 11.85], [-2.06, 3.56, 13.62], [-10.28, 1.19, 16.61], [-2.06, 5.94, 18.12], [-2.06, 3.56, 19.92], [-10.28, 1.19, 21.77], [-2.06, 5.94, 23.54], [-2.06, 3.56, 26.53], [-0.0, 4.75, 28.04], [-2.08, 5.92, 29.88], [-8.27, -0.04, 31.79], [-10.25, 1.19, 33.54], [-4.0, 4.83, 46.87], [-3.99, 2.98, 47.08], [-4.0, -0.45, 47.07], [-4.0, 1.26, 45.71], [-5.91, 1.28, 45.68], [-2.09, 1.25, 45.68], [-4.0, 4.82, 44.41], [-3.99, 2.83, 44.4], [-4.01, -0.3, 44.41], [-4.0, 1.26, 43.17], [-5.95, 1.29, 42.98], [-2.05, 1.24, 42.98], [-4.0, 4.83, 41.59], [-3.95, 2.83, 41.59], [-4.05, -0.3, 41.59], [-4.0, 1.27, 40.13], [-5.92, 1.29, 40.27], [-2.08, 1.24, 40.27], [-4.0, 4.83, 38.93], [-3.99, 2.84, 38.9], [-4.02, -0.3, 38.9], [-4.0, 1.27, 37.59], [-5.93, 1.27, 37.55], [-2.07, 1.25, 37.56], [-4.0, 4.83, 36.37], [-3.99, 2.94, 36.31], [-4.0, -0.41, 36.3], [-0.57, 1.26, 46.87], [-0.56, 6.54, 47.08], [-0.57, 3.11, 47.07], [-0.57, 4.82, 45.71], [-2.48, 4.84, 45.68], [-8.94, 1.25, 45.68], [-0.57, 1.26, 44.41], [-0.56, 6.39, 44.4], [-0.59, 3.26, 44.41], [-0.57, 4.83, 43.17], [-2.52, 4.85, 42.98], [-8.9, 1.24, 42.98], [-0.57, 1.26, 41.59], [-0.52, 6.39, 41.59], [-0.62, 3.27, 41.59], [-0.57, 4.83, 40.13], [-2.49, 4.86, 40.26], [-8.93, 1.24, 40.26], [-0.58, 1.26, 38.91], [-0.56, 6.4, 38.89], [-0.59, 3.25, 38.89], [-0.56, 4.82, 37.6], [-2.5, 4.84, 37.59], [-8.93, 1.26, 37.6], [-0.56, 1.26, 36.34], [-0.53, 6.51, 36.29], [-0.55, 3.14, 36.3], [-7.43, 1.26, 46.87], [-7.42, -0.58, 47.08], [-7.43, 3.11, 47.07], [-7.43, -2.3, 45.71], [-9.34, -2.29, 45.68], [-5.52, 4.82, 45.68], [-7.43, 1.26, 44.41], [-7.41, -0.73, 44.4], [-7.44, 3.26, 44.41], [-7.42, -2.3, 43.17], [-9.38, -2.28, 42.98], [-5.47, 4.8, 42.98], [-7.43, 1.26, 41.59], [-7.38, -0.73, 41.59], [-7.47, 3.27, 41.59], [-7.43, -2.3, 40.13], [-9.36, -2.27, 40.26], [-5.51, 4.8, 40.27], [-7.42, 1.26, 38.92], [-7.41, -0.72, 38.89], [-7.44, 3.25, 38.89], [-7.44, -2.3, 37.6], [-9.36, -2.29, 37.59], [-5.51, 4.82, 37.58], [-7.45, 1.26, 36.34], [-7.46, -0.61, 36.3], [-7.47, 3.14, 36.3]], "relaxed_positions_A": [[-8.22, 2.37, 6.68], [-6.17, 3.56, 8.17], [-6.16, 1.19, 10.0], [-8.23, 2.37, 11.85], [-8.23, 0.0, 13.62], [-6.17, 1.19, 16.61], [-8.23, 2.37, 18.12], [-8.23, 0.0, 19.92], [-6.17, 1.19, 21.77], [-8.23, 2.37, 23.54], [-8.23, 0.0, 26.53], [-6.17, 1.19, 28.04], [-8.24, 2.36, 29.86], [-4.11, -0.05, 31.63], [-6.14, 1.18, 33.47], [-4.11, 2.37, 6.68], [-2.05, 3.56, 8.17], [-2.05, 1.19, 10.0], [-4.11, 2.37, 11.85], [-4.11, 0.0, 13.62], [-2.06, 1.19, 16.61], [-4.11, 2.37, 18.12], [-4.11, 0.0, 19.92], [-2.06, 1.19, 21.77], [-4.11, 2.37, 23.54], [-4.11, 0.0, 26.53], [-2.06, 1.19, 28.04], [-4.14, 2.42, 29.89], [-10.27, 3.54, 31.81], [-2.04, 1.17, 33.54], [-6.17, -1.19, 6.68], [-4.11, -0.0, 8.17], [-4.11, 4.75, 10.0], [-6.17, -1.19, 11.85], [-6.17, 3.56, 13.62], [-4.11, 4.75, 16.61], [-6.17, -1.19, 18.12], [-6.17, 3.56, 19.92], [-4.11, 4.75, 21.77], [-6.17, -1.19, 23.54], [-6.17, 3.56, 26.53], [-4.11, 4.75, 28.04], [-6.16, -1.19, 29.88], [-1.97, 3.51, 31.66], [-4.17, 4.73, 33.32], [-10.28, -1.19, 6.68], [-8.22, -0.0, 8.17], [-8.22, -2.37, 10.0], [-10.28, -1.19, 11.85], [-10.28, 3.56, 13.62], [-8.23, -2.37, 16.61], [0.0, 2.37, 18.12], [-10.28, -3.56, 19.92], [-8.23, -2.37, 21.77], [-10.28, -1.19, 23.54], [-10.28, -3.56, 26.53], [-8.23, -2.37, 28.04], [-10.29, -1.17, 29.89], [-6.26, 3.51, 31.6], [-8.33, -2.37, 33.59], [-2.05, 5.94, 6.68], [-10.28, 3.56, 8.17], [-10.28, 1.19, 10.0], [-2.06, 5.94, 11.85], [-2.06, 3.56, 13.62], [-10.28, 1.19, 16.61], [-2.06, 5.94, 18.12], [-2.06, 3.56, 19.92], [-10.28, 1.19, 21.77], [-2.06, 5.94, 23.54], [-2.06, 3.56, 26.53], [0.0, 4.75, 28.04], [-2.06, 5.9, 29.87], [-8.28, -0.04, 31.82], [-10.26, 1.21, 33.55], [-3.91, 4.81, 46.63], [-3.9, 2.97, 46.85], [-3.92, -0.46, 46.84], [-3.91, 1.25, 45.48], [-5.82, 1.26, 45.44], [-2.0, 1.24, 45.44], [-3.91, 4.81, 44.17], [-3.9, 2.82, 44.17], [-3.93, -0.31, 44.17], [-3.91, 1.25, 42.94], [-5.87, 1.27, 42.75], [-1.96, 1.23, 42.75], [-3.91, 4.81, 41.36], [-3.87, 2.82, 41.36], [-3.96, -0.31, 41.36], [-3.91, 1.25, 39.91], [-5.82, 1.29, 40.05], [-2.0, 1.22, 40.04], [-3.92, 4.82, 38.71], [-3.9, 2.83, 38.67], [-3.93, -0.32, 38.68], [-3.9, 1.25, 37.37], [-5.84, 1.26, 37.34], [-1.96, 1.24, 37.35], [-3.89, 4.82, 36.17], [-3.87, 2.92, 36.1], [-3.89, -0.42, 36.1], [-0.49, 1.25, 46.63], [-0.48, 6.53, 46.85], [-0.49, 3.1, 46.84], [-0.48, 4.81, 45.48], [-2.4, 4.83, 45.44], [-8.86, 1.24, 45.44], [-0.48, 1.25, 44.17], [-0.47, 6.38, 44.17], [-0.5, 3.25, 44.17], [-0.48, 4.81, 42.94], [-2.44, 4.84, 42.75], [-8.82, 1.23, 42.75], [-0.48, 1.25, 41.36], [-0.44, 6.38, 41.36], [-0.53, 3.26, 41.36], [-0.49, 4.82, 39.93], [-2.41, 4.85, 40.03], [-8.86, 1.22, 40.04], [-0.49, 1.25, 38.76], [-0.47, 6.39, 38.69], [-0.5, 3.24, 38.69], [-0.46, 4.82, 37.4], [-2.39, 4.82, 37.38], [-8.82, 1.24, 37.4], [-0.47, 1.26, 36.04], [-0.44, 6.51, 36.09], [-0.46, 3.12, 36.09], [-7.34, 1.25, 46.63], [-7.33, -0.59, 46.85], [-7.34, 3.1, 46.84], [-7.34, -2.31, 45.48], [-9.25, -2.3, 45.44], [-5.43, 4.8, 45.44], [-7.34, 1.25, 44.17], [-7.33, -0.74, 44.17], [-7.36, 3.25, 44.17], [-7.34, -2.31, 42.94], [-9.29, -2.29, 42.75], [-5.39, 4.79, 42.75], [-7.34, 1.25, 41.36], [-7.29, -0.75, 41.36], [-7.39, 3.26, 41.36], [-7.34, -2.31, 39.93], [-9.25, -2.28, 40.05], [-5.42, 4.79, 40.03], [-7.33, 1.25, 38.75], [-7.32, -0.74, 38.69], [-7.35, 3.24, 38.69], [-7.37, -2.31, 37.4], [-9.28, -2.3, 37.38], [-5.42, 4.81, 37.33], [-7.35, 1.25, 36.09], [-7.38, -0.62, 36.1], [-7.39, 3.12, 36.1]], "largest_force_eV_per_A": 0.069}, "notes_on_the_results": {"known_limit": "Against measurements of liquid metals on crystals with a gap, this method's works of separation did worse than predicting no change. They are those of ideal, clean faces, and can be many times the measured ones, above all on diamond, SiC and nitrides. A slab of a rutile whose metal atoms tend to pair can relax into the paired form, as MoO₂'s did throughout in one case. Our DFT code often warns that a k-mesh, which is shifted off Γ, lacks the crystal's symmetry. For 107 bulk crystals with that warning, the HSE06 gaps were within 0.1 eV of VASP's. Its effect on the slabs is untested.", "warnings": ["Alone, the slab of Sb₂TeSe₂ carries a field.", "In the slab of Sb₂TeSe₂, the elements' potentials have shifted from the bulk's by amounts that differ by 0.32 eV, and their mean places its edges.", "Alone, the slab of Sb₂TeSe₂ has states deep in its gap, as a face that isn't fully reconstructed does. Its bare levels, the dipole and the work may therefore be far from a real surface's, and so may the line-up where the crystals hardly bond.", "Spin–orbit coupling may close or invert Sb₂TeSe₂'s gap, so its edges may be out by a few tenths of an eV.", "The Fermi level has reached r²SCAN's own conduction band, whose carriers hold it back, so the barriers are less sure. The edges are read just behind the relaxed atoms.", "The comparison with measurements had no search of the whole zone, and took every spin–orbit shift from r²SCAN, so it doesn't test how the edges of Sb₂TeSe₂ are found here."], "why_null": "Values of bare_ionisation_energy_eV, bare_electron_affinity_eV, interface_dipole_eV, electron_barrier_eV and hole_barrier_eV that aren't known to be sound are left out."}, "run_times": ["structure search with the learned potential PET-MAD and D3 (156 atoms): 337 s on 16 vCPUs (AMD EPYC).", "r²SCAN+rVV10 potentials and edges of a bulk crystal in our DFT code (5 atoms): 6 s on 16 vCPUs (AMD EPYC).", "HSE06 band edges of a bulk crystal in our DFT code (5 atoms): 21 s on 16 vCPUs (Intel Xeon).", "r²SCAN+rVV10 relaxation of a slab in our DFT code, 3 runs (75 to 156 atoms): 66 to 1,758 s each on 16 vCPUs (AMD EPYC).", "r²SCAN+rVV10 single point of a slab in our DFT code (156 atoms): 901 s on 60 vCPUs (AMD EPYC).", "r²SCAN+rVV10 single point of a slab in our DFT code, 2 runs (75 to 81 atoms): 68 to 210 s each on 16 vCPUs (AMD EPYC).", "HSE06 band edges of Sb₂TeSe₂, at listed points and over the zone, in our DFT code (5 atoms): 22 s on 16 vCPUs (Intel Xeon).", "HSE06 band edges of Sb₂TeSe₂ over the zone, without and with spin–orbit coupling, each started from r²SCAN, in our DFT code (5 atoms): 251 s on 16 vCPUs (Intel Xeon)."]}